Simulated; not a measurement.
{"series": "Whole layers of Mo", "what_changes": "the substrate", "about": "These values are gathered from the members' own records, and the series may have further members that aren't given here. A pair of members is compared in the methods that have both. The methods disagree on it if two put it in opposite orders, each by more than any stated margin, and it's otherwise too close to tell if one is within that margin. Signs are counted likewise. A percentage is null where the mean size is within the margin. Agreement between methods doesn't show that they're right.", "quantities": [{"quantity": "layer 1's energy per atom over the bulk metal, in eV", "methods_and_checks": ["Slab DFT in our DFT code, on pseudomorphic layers in the face's smallest cell, whose stacking r²SCAN+rVV10 chose and each method relaxed (VASP's values are single points). A negative first layer wets. This method missed our own mark against measurements. In r²SCAN+rVV10 the first layer's sign gave the observed growth in 29 of 35 pairs, and wrongly said 'wets' in 1 and 'does not wet' in 5, while guessing that metals alone are wetted gets 29. Most of the latter misses are cobalt's. Real growth needn't be in equilibrium, and no nitride or carbide was among those pairs. On twelve of their own faces, metals' layers, which should be zero, were within 0.04 eV of it (about 1% of their cohesive energies). The smallest cell can hold a layer that isn't stable. "], "members": [{"member": "Al(100)", "note": "Its own record lists doubts.", "r²SCAN+rVV10": 1.12, "PBEsol": 1.17, "rev-vdW-DF2": 1.19, "RPBE": 1.04}, {"member": "Al(110)", "r²SCAN+rVV10": 1.28, "PBEsol": 1.34, "rev-vdW-DF2": 1.34, "RPBE": 1.15}, {"member": "Al(111)", "r²SCAN+rVV10": 1.04, "PBEsol": 1.03, "rev-vdW-DF2": 1.03, "RPBE": 0.91}, {"member": "Au(100)", "r²SCAN+rVV10": 1.86, "PBEsol": 1.76, "rev-vdW-DF2": 1.81, "RPBE": 1.94}, {"member": "Au(110)", "note": "Its own record lists doubts.", "r²SCAN+rVV10": 2.17, "PBEsol": 2.17, "rev-vdW-DF2": 2.17, "RPBE": 2.27}, {"member": "Au(111)", "r²SCAN+rVV10": 1.64, "PBEsol": 1.54, "rev-vdW-DF2": 1.58, "RPBE": 1.69}, {"member": "Fe(100)", "note": "Its own record lists doubts.", "r²SCAN+rVV10": 0.68, "PBEsol": 0.27, "rev-vdW-DF2": 0.34, "RPBE": 0.49}, {"member": "Ir(100)", "r²SCAN+rVV10": -0.05, "PBEsol": -0.04, "rev-vdW-DF2": -0.01, "RPBE": 0.04}, {"member": "Ir(110)", "r²SCAN+rVV10": -0.45, "PBEsol": -0.4, "rev-vdW-DF2": -0.38, "RPBE": -0.31}, {"member": "Ir(111)", "r²SCAN+rVV10": 0.0, "PBEsol": -0.01, "rev-vdW-DF2": 0.0, "RPBE": 0.05}, {"member": "Mg(0001)", "r²SCAN+rVV10": 2.72, "PBEsol": 2.79, "rev-vdW-DF2": 2.68, "RPBE": 2.55}, {"member": "Nb(100)", "r²SCAN+rVV10": 0.42, "PBEsol": 0.44, "rev-vdW-DF2": 0.41, "RPBE": 0.37}, {"member": "Nb(110)", "r²SCAN+rVV10": 0.32, "PBEsol": 0.3, "rev-vdW-DF2": 0.27, "RPBE": 0.25}, {"member": "Os(0001)", "r²SCAN+rVV10": 0.03, "PBEsol": 0.0, "rev-vdW-DF2": 0.01, "RPBE": 0.04}, {"member": "Pd(100)", "note": "Its own record lists doubts.", "r²SCAN+rVV10": 0.84, "PBEsol": 0.71, "rev-vdW-DF2": 0.75, "RPBE": 0.91}, {"member": "Pd(110)", "note": "Its own record lists doubts.", "r²SCAN+rVV10": 0.92, "PBEsol": 0.76, "rev-vdW-DF2": 0.8, "RPBE": 0.97}, {"member": "Pd(111)", "note": "Its own record lists doubts.", "r²SCAN+rVV10": 0.61, "PBEsol": 0.5, "rev-vdW-DF2": 0.53, "RPBE": 0.64}, {"member": "Re(0001)", "r²SCAN+rVV10": 0.3, "PBEsol": 0.26, "rev-vdW-DF2": 0.26, "RPBE": 0.28}, {"member": "Rh(100)", "note": "Its own record lists doubts.", "r²SCAN+rVV10": 0.25, "PBEsol": 0.22, "rev-vdW-DF2": 0.24, "RPBE": 0.33}, {"member": "Rh(110)", "note": "Its own record lists doubts.", "r²SCAN+rVV10": 0.09, "PBEsol": 0.05, "rev-vdW-DF2": 0.07, "RPBE": 0.15}, {"member": "Rh(111)", "note": "Its own record lists doubts.", "r²SCAN+rVV10": 0.21, "PBEsol": 0.17, "rev-vdW-DF2": 0.17, "RPBE": 0.23}, {"member": "Ru(0001)", "r²SCAN+rVV10": 0.22, "PBEsol": 0.17, "rev-vdW-DF2": 0.17, "RPBE": 0.22}, {"member": "Ta(100)", "r²SCAN+rVV10": 0.18, "PBEsol": 0.21, "rev-vdW-DF2": 0.2, "RPBE": 0.15}, {"member": "Ta(110)", "r²SCAN+rVV10": 0.08, "PBEsol": 0.11, "rev-vdW-DF2": 0.1, "RPBE": 0.06}, {"member": "Ti(0001)", "note": "Its own record lists doubts.", "r²SCAN+rVV10": 0.6, "PBEsol": 0.46, "rev-vdW-DF2": 0.43, "RPBE": 0.44}, {"member": "TiN(111), with a full layer of O in the places of the next N", "r²SCAN+rVV10": 2.35, "PBEsol": 2.33, "rev-vdW-DF2": 2.16, "RPBE": 2.19}, {"member": "V(100)", "note": "Its own record lists doubts.", "r²SCAN+rVV10": 0.27, "PBEsol": 0.23, "rev-vdW-DF2": 0.21, "RPBE": 0.22}, {"member": "V(110)", "note": "Its own record lists doubts.", "r²SCAN+rVV10": -0.08, "PBEsol": -0.06, "rev-vdW-DF2": -0.05, "RPBE": -0.08}, {"member": "W(100)", "note": "Its own record lists doubts.", "r²SCAN+rVV10": -0.55, "PBEsol": -0.47, "rev-vdW-DF2": -0.44, "RPBE": -0.49}, {"member": "W(110)", "r²SCAN+rVV10": -0.21, "PBEsol": -0.18, "rev-vdW-DF2": -0.17, "RPBE": -0.19}, {"member": "Zn(0001)", "note": "Its own record lists doubts.", "r²SCAN+rVV10": 1.46, "PBEsol": 1.37, "rev-vdW-DF2": 1.39, "RPBE": 1.33}, {"member": "bare MgO(100)", "r²SCAN+rVV10": 3.11, "PBEsol": 3.09, "rev-vdW-DF2": 2.97}, {"member": "bare TaC(100)", "r²SCAN+rVV10": 1.45, "PBEsol": 1.36, "rev-vdW-DF2": 1.3, "RPBE": 1.31}, {"member": "bare TiC(100)", "r²SCAN+rVV10": 1.35, "PBEsol": 1.26, "rev-vdW-DF2": 1.18, "RPBE": 1.17}, {"member": "bare TiN(100)", "r²SCAN+rVV10": 1.73, "PBEsol": 1.68, "rev-vdW-DF2": 1.6, "RPBE": 1.66}, {"member": "bare TiN(111), ending in Ti", "note": "Its own record lists doubts.", "r²SCAN+rVV10": 0.7, "PBEsol": 0.73, "rev-vdW-DF2": 0.61, "RPBE": 0.53}, {"member": "bare WC(0001), ending in W", "r²SCAN+rVV10": 0.42, "PBEsol": 0.43, "rev-vdW-DF2": 0.4, "RPBE": 0.41}, {"member": "bare ZrN(100)", "r²SCAN+rVV10": 2.06, "PBEsol": 2.17, "rev-vdW-DF2": 2.06, "RPBE": 2.06}, {"member": "bare cubic TaN(100)", "note": "Its own record lists doubts.", "r²SCAN+rVV10": 1.13, "PBEsol": 1.28, "rev-vdW-DF2": 1.2, "RPBE": 1.21}, {"member": "bare θ-TaN(0001), ending in Ta", "note": "Its own record lists doubts.", "r²SCAN+rVV10": 0.2, "PBEsol": 0.25, "rev-vdW-DF2": 0.22, "RPBE": 0.18}, {"member": "monolayer MoS₂", "r²SCAN+rVV10": 2.57, "PBEsol": 2.36, "rev-vdW-DF2": 2.47}, {"member": "monolayer WSe₂", "r²SCAN+rVV10": 3.76, "PBEsol": 3.56, "rev-vdW-DF2": 3.63}, {"member": "monolayer WS₂", "r²SCAN+rVV10": 2.87, "PBEsol": 2.64, "rev-vdW-DF2": 2.76}], "agreement": {"margin": 0.04, "PBEsol against r²SCAN+rVV10": {"on_each_member's_sign": {"agree": 40, "disagree": 0, "too_close_to_tell": 3}, "on_each_pair's_order": {"agree": 857, "disagree": 6, "too_close_to_tell": 40}, "mean_difference": -0.0386, "mean_absolute_difference_as_percent_of_the_mean_size": 7.4, "mean_absolute_difference_in_changes_between_members_as_percent_of_their_mean_size": 9.4}, "rev-vdW-DF2 against r²SCAN+rVV10": {"on_each_member's_sign": {"agree": 40, "disagree": 0, "too_close_to_tell": 3}, "on_each_pair's_order": {"agree": 861, "disagree": 5, "too_close_to_tell": 37}, "mean_difference": -0.0467, "mean_absolute_difference_as_percent_of_the_mean_size": 7.0, "mean_absolute_difference_in_changes_between_members_as_percent_of_their_mean_size": 8.2}, "RPBE against r²SCAN+rVV10": {"on_each_member's_sign": {"agree": 36, "disagree": 0, "too_close_to_tell": 3}, "on_each_pair's_order": {"agree": 696, "disagree": 7, "too_close_to_tell": 38}, "mean_difference": -0.0254, "mean_absolute_difference_as_percent_of_the_mean_size": 9.3, "mean_absolute_difference_in_changes_between_members_as_percent_of_their_mean_size": 11.6}}}, {"quantity": "layer 2's energy per atom over the bulk metal, in eV", "methods_and_checks": ["Slab DFT in our DFT code, on pseudomorphic layers in the face's smallest cell, whose stacking r²SCAN+rVV10 chose and each method relaxed (VASP's values are single points). A negative first layer wets. This method missed our own mark against measurements. In r²SCAN+rVV10 the first layer's sign gave the observed growth in 29 of 35 pairs, and wrongly said 'wets' in 1 and 'does not wet' in 5, while guessing that metals alone are wetted gets 29. Most of the latter misses are cobalt's. Real growth needn't be in equilibrium, and no nitride or carbide was among those pairs. On twelve of their own faces, metals' layers, which should be zero, were within 0.04 eV of it (about 1% of their cohesive energies). The smallest cell can hold a layer that isn't stable. "], "members": [{"member": "Al(100)", "note": "Its own record lists doubts.", "r²SCAN+rVV10": 0.49, "PBEsol": 0.42, "rev-vdW-DF2": 0.4, "RPBE": 0.4}, {"member": "Al(110)", "r²SCAN+rVV10": 0.19, "PBEsol": 0.16, "rev-vdW-DF2": 0.18, "RPBE": 0.13}, {"member": "Al(111)", "r²SCAN+rVV10": 0.14, "PBEsol": 0.09, "rev-vdW-DF2": 0.08, "RPBE": 0.06}, {"member": "Au(100)", "r²SCAN+rVV10": -0.13, "PBEsol": -0.11, "rev-vdW-DF2": -0.19, "RPBE": -0.31}, {"member": "Au(110)", "note": "Its own record lists doubts.", "r²SCAN+rVV10": 0.02, "PBEsol": -0.05, "rev-vdW-DF2": -0.03, "RPBE": 0.01}, {"member": "Au(111)", "r²SCAN+rVV10": -0.21, "PBEsol": -0.16, "rev-vdW-DF2": -0.23, "RPBE": -0.36}, {"member": "Fe(100)", "note": "Its own record lists doubts.", "r²SCAN+rVV10": 0.5, "PBEsol": 0.38, "rev-vdW-DF2": 0.37, "RPBE": 0.4}, {"member": "Ir(100)", "r²SCAN+rVV10": 0.06, "PBEsol": 0.05, "rev-vdW-DF2": 0.04, "RPBE": 0.04}, {"member": "Ir(110)", "r²SCAN+rVV10": 0.44, "PBEsol": 0.37, "rev-vdW-DF2": 0.36, "RPBE": 0.39}, {"member": "Ir(111)", "r²SCAN+rVV10": 0.34, "PBEsol": 0.3, "rev-vdW-DF2": 0.28, "RPBE": 0.29}, {"member": "Mg(0001)", "r²SCAN+rVV10": -0.63, "PBEsol": -0.78, "rev-vdW-DF2": -0.73, "RPBE": -0.83}, {"member": "Nb(100)", "r²SCAN+rVV10": 0.13, "PBEsol": 0.07, "rev-vdW-DF2": 0.07, "RPBE": 0.1}, {"member": "Nb(110)", "r²SCAN+rVV10": 0.05, "PBEsol": 0.05, "rev-vdW-DF2": 0.05, "RPBE": 0.05}, {"member": "Os(0001)", "r²SCAN+rVV10": 0.38, "PBEsol": 0.35, "rev-vdW-DF2": 0.32, "RPBE": 0.33}, {"member": "Pd(100)", "note": "Its own record lists doubts.", "r²SCAN+rVV10": -0.04, "PBEsol": -0.03, "rev-vdW-DF2": -0.06, "RPBE": -0.07}, {"member": "Pd(110)", "note": "Its own record lists doubts.", "r²SCAN+rVV10": 0.06, "PBEsol": 0.05, "rev-vdW-DF2": 0.03, "RPBE": 0.06}, {"member": "Pd(111)", "note": "Its own record lists doubts.", "r²SCAN+rVV10": 0.27, "PBEsol": 0.24, "rev-vdW-DF2": 0.22, "RPBE": 0.19}, {"member": "Re(0001)", "r²SCAN+rVV10": 0.36, "PBEsol": 0.34, "rev-vdW-DF2": 0.32, "RPBE": 0.32}, {"member": "Rh(100)", "note": "Its own record lists doubts.", "r²SCAN+rVV10": 0.04, "PBEsol": 0.03, "rev-vdW-DF2": 0.02, "RPBE": 0.03}, {"member": "Rh(110)", "note": "Its own record lists doubts.", "r²SCAN+rVV10": 0.34, "PBEsol": 0.3, "rev-vdW-DF2": 0.28, "RPBE": 0.31}, {"member": "Rh(111)", "note": "Its own record lists doubts.", "r²SCAN+rVV10": 0.38, "PBEsol": 0.33, "rev-vdW-DF2": 0.31, "RPBE": 0.31}, {"member": "Ru(0001)", "r²SCAN+rVV10": 0.38, "PBEsol": 0.34, "rev-vdW-DF2": 0.32, "RPBE": 0.32}, {"member": "Ta(100)", "r²SCAN+rVV10": 0.1, "PBEsol": 0.09, "rev-vdW-DF2": 0.08, "RPBE": 0.1}, {"member": "Ta(110)", "r²SCAN+rVV10": 0.08, "PBEsol": 0.07, "rev-vdW-DF2": 0.08, "RPBE": 0.08}, {"member": "Ti(0001)", "note": "Its own record lists doubts.", "r²SCAN+rVV10": 0.19, "PBEsol": 0.2, "rev-vdW-DF2": 0.22, "RPBE": 0.16}, {"member": "TiN(111), with a full layer of O in the places of the next N", "r²SCAN+rVV10": -0.24, "PBEsol": -0.23, "rev-vdW-DF2": -0.2, "RPBE": -0.22}, {"member": "V(100)", "note": "Its own record lists doubts.", "r²SCAN+rVV10": 0.2, "PBEsol": 0.16, "rev-vdW-DF2": 0.17, "RPBE": 0.12}, {"member": "V(110)", "note": "Its own record lists doubts.", "r²SCAN+rVV10": 0.29, "PBEsol": 0.28, "rev-vdW-DF2": 0.28, "RPBE": 0.23}, {"member": "W(100)", "note": "Its own record lists doubts.", "r²SCAN+rVV10": -0.01, "PBEsol": -0.01, "rev-vdW-DF2": 0.0, "RPBE": -0.01}, {"member": "W(110)", "r²SCAN+rVV10": -0.02, "PBEsol": -0.01, "rev-vdW-DF2": -0.01, "RPBE": -0.01}, {"member": "Zn(0001)", "note": "Its own record lists doubts.", "r²SCAN+rVV10": 0.64, "PBEsol": 0.55, "rev-vdW-DF2": 0.48, "RPBE": 0.38}, {"member": "bare MgO(100)", "r²SCAN+rVV10": -0.16, "PBEsol": -0.26, "rev-vdW-DF2": -0.19}, {"member": "bare TaC(100)", "r²SCAN+rVV10": -0.47, "PBEsol": -0.44, "rev-vdW-DF2": -0.42, "RPBE": -0.37}, {"member": "bare TiC(100)", "r²SCAN+rVV10": -0.13, "PBEsol": -0.19, "rev-vdW-DF2": -0.12, "RPBE": -0.02}, {"member": "bare TiN(100)", "r²SCAN+rVV10": -0.22, "PBEsol": -0.26, "rev-vdW-DF2": -0.21, "RPBE": -0.15}, {"member": "bare TiN(111), ending in Ti", "note": "Its own record lists doubts.", "r²SCAN+rVV10": -0.03, "PBEsol": -0.06, "rev-vdW-DF2": -0.02, "RPBE": -0.02}, {"member": "bare WC(0001), ending in W", "r²SCAN+rVV10": 0.1, "PBEsol": 0.05, "rev-vdW-DF2": 0.05, "RPBE": 0.03}, {"member": "bare ZrN(100)", "r²SCAN+rVV10": -0.88, "PBEsol": -0.95, "rev-vdW-DF2": -0.94, "RPBE": -0.92}, {"member": "bare cubic TaN(100)", "note": "Its own record lists doubts.", "r²SCAN+rVV10": -0.5, "PBEsol": -0.41, "rev-vdW-DF2": -0.46, "RPBE": -0.56}, {"member": "bare θ-TaN(0001), ending in Ta", "note": "Its own record lists doubts.", "r²SCAN+rVV10": 0.16, "PBEsol": 0.13, "rev-vdW-DF2": 0.14, "RPBE": 0.14}, {"member": "monolayer MoS₂", "r²SCAN+rVV10": 0.02, "PBEsol": 0.14, "rev-vdW-DF2": -0.06}, {"member": "monolayer WSe₂", "r²SCAN+rVV10": -0.77, "PBEsol": -0.67, "rev-vdW-DF2": -0.83}, {"member": "monolayer WS₂", "r²SCAN+rVV10": -0.2, "PBEsol": -0.06, "rev-vdW-DF2": -0.27}], "agreement": {"margin": 0.04, "PBEsol against r²SCAN+rVV10": {"on_each_member's_sign": {"agree": 36, "disagree": 0, "too_close_to_tell": 7}, "on_each_pair's_order": {"agree": 779, "disagree": 9, "too_close_to_tell": 115}, "mean_difference": -0.0198, "mean_absolute_difference_as_percent_of_the_mean_size": 18.5, "mean_absolute_difference_in_changes_between_members_as_percent_of_their_mean_size": 17.1}, "rev-vdW-DF2 against r²SCAN+rVV10": {"on_each_member's_sign": {"agree": 34, "disagree": 0, "too_close_to_tell": 9}, "on_each_pair's_order": {"agree": 787, "disagree": 0, "too_close_to_tell": 116}, "mean_difference": -0.0356, "mean_absolute_difference_as_percent_of_the_mean_size": 17.7, "mean_absolute_difference_in_changes_between_members_as_percent_of_their_mean_size": 13.5}, "RPBE against r²SCAN+rVV10": {"on_each_member's_sign": {"agree": 30, "disagree": 0, "too_close_to_tell": 9}, "on_each_pair's_order": {"agree": 642, "disagree": 3, "too_close_to_tell": 96}, "mean_difference": -0.0433, "mean_absolute_difference_as_percent_of_the_mean_size": 23.7, "mean_absolute_difference_in_changes_between_members_as_percent_of_their_mean_size": 21.6}}}, {"quantity": "the first layer buried under the substrate's top one, over lying on it, in eV per atom", "methods_and_checks": ["Slab DFT in our DFT code, on pseudomorphic layers in the face's smallest cell, whose stacking r²SCAN+rVV10 chose and each method relaxed (VASP's values are single points). A negative first layer wets. This method missed our own mark against measurements. In r²SCAN+rVV10 the first layer's sign gave the observed growth in 29 of 35 pairs, and wrongly said 'wets' in 1 and 'does not wet' in 5, while guessing that metals alone are wetted gets 29. Most of the latter misses are cobalt's. Real growth needn't be in equilibrium, and no nitride or carbide was among those pairs. On twelve of their own faces, metals' layers, which should be zero, were within 0.04 eV of it (about 1% of their cohesive energies). The smallest cell can hold a layer that isn't stable. "], "members": [{"member": "Al(100)", "note": "Its own record lists doubts.", "r²SCAN+rVV10": -0.99, "PBEsol": -1.01, "rev-vdW-DF2": -1.01, "RPBE": -0.9, "r²SCAN+rVV10 in VASP": -0.98}, {"member": "Al(110)", "r²SCAN+rVV10": -1.54, "PBEsol": -1.53, "rev-vdW-DF2": -1.48, "RPBE": -1.37}, {"member": "Al(111)", "r²SCAN+rVV10": -1.11, "PBEsol": -1.09, "rev-vdW-DF2": -1.07, "RPBE": -0.99}, {"member": "Au(100)", "r²SCAN+rVV10": -1.17, "PBEsol": -1.22, "rev-vdW-DF2": -1.21, "RPBE": -1.25}, {"member": "Au(110)", "note": "Its own record lists doubts.", "r²SCAN+rVV10": -0.86, "PBEsol": -1.03, "rev-vdW-DF2": -0.97, "RPBE": -0.92}, {"member": "Au(111)", "r²SCAN+rVV10": -0.79, "PBEsol": -0.82, "rev-vdW-DF2": -0.83, "RPBE": -0.87}, {"member": "Fe(100)", "note": "Its own record lists doubts.", "r²SCAN+rVV10": 0.05, "PBEsol": 0.14, "rev-vdW-DF2": 0.08, "RPBE": -0.02}, {"member": "Ir(100)", "r²SCAN+rVV10": -0.82, "PBEsol": -0.82, "rev-vdW-DF2": -0.86, "RPBE": -0.89}, {"member": "Ir(110)", "r²SCAN+rVV10": -0.41, "PBEsol": -0.44, "rev-vdW-DF2": -0.47, "RPBE": -0.48}, {"member": "Ir(111)", "r²SCAN+rVV10": -0.89, "PBEsol": -0.87, "rev-vdW-DF2": -0.88, "RPBE": -0.9}, {"member": "Mg(0001)", "r²SCAN+rVV10": -0.95, "PBEsol": -1.05, "rev-vdW-DF2": -1.01, "RPBE": -0.91}, {"member": "Nb(100)", "r²SCAN+rVV10": -0.58, "PBEsol": -0.58, "rev-vdW-DF2": -0.55, "RPBE": -0.51}, {"member": "Nb(110)", "r²SCAN+rVV10": -0.38, "PBEsol": -0.36, "rev-vdW-DF2": -0.33, "RPBE": -0.3}, {"member": "Os(0001)", "r²SCAN+rVV10": -0.1, "PBEsol": -0.1, "rev-vdW-DF2": -0.13, "RPBE": -0.15}, {"member": "Pd(100)", "note": "Its own record lists doubts.", "r²SCAN+rVV10": -1.22, "PBEsol": -1.26, "rev-vdW-DF2": -1.26, "RPBE": -1.32}, {"member": "Pd(110)", "note": "Its own record lists doubts.", "r²SCAN+rVV10": -0.92, "PBEsol": -0.99, "rev-vdW-DF2": -0.98, "RPBE": -0.99}, {"member": "Pd(111)", "note": "Its own record lists doubts.", "r²SCAN+rVV10": -0.81, "PBEsol": -0.86, "rev-vdW-DF2": -0.86, "RPBE": -0.91}, {"member": "Re(0001)", "r²SCAN+rVV10": 0.29, "PBEsol": 0.29, "rev-vdW-DF2": 0.26, "RPBE": 0.25}, {"member": "Rh(100)", "note": "Its own record lists doubts.", "r²SCAN+rVV10": -0.94, "PBEsol": -0.91, "rev-vdW-DF2": -0.94, "RPBE": -1.01, "r²SCAN+rVV10 in VASP": -0.93}, {"member": "Rh(110)", "note": "Its own record lists doubts.", "r²SCAN+rVV10": -0.68, "PBEsol": -0.68, "rev-vdW-DF2": -0.7, "RPBE": -0.73}, {"member": "Rh(111)", "note": "Its own record lists doubts.", "r²SCAN+rVV10": -0.83, "PBEsol": -0.81, "rev-vdW-DF2": -0.82, "RPBE": -0.87}, {"member": "Ru(0001)", "r²SCAN+rVV10": -0.28, "PBEsol": -0.26, "rev-vdW-DF2": -0.28, "RPBE": -0.33}, {"member": "Ta(100)", "r²SCAN+rVV10": -0.47, "PBEsol": -0.48, "rev-vdW-DF2": -0.47, "RPBE": -0.42}, {"member": "Ta(110)", "r²SCAN+rVV10": -0.2, "PBEsol": -0.21, "rev-vdW-DF2": -0.2, "RPBE": -0.16}, {"member": "Ti(0001)", "note": "Its own record lists doubts.", "r²SCAN+rVV10": -0.59, "PBEsol": -0.48, "rev-vdW-DF2": -0.45, "RPBE": -0.44}, {"member": "V(100)", "note": "Its own record lists doubts.", "r²SCAN+rVV10": -0.34, "PBEsol": -0.2, "rev-vdW-DF2": -0.18, "RPBE": -0.24}, {"member": "V(110)", "note": "Its own record lists doubts.", "r²SCAN+rVV10": 0.11, "PBEsol": 0.09, "rev-vdW-DF2": 0.08, "RPBE": 0.08, "r²SCAN+rVV10 in VASP": 0.11}, {"member": "W(100)", "note": "Its own record lists doubts.", "r²SCAN+rVV10": 0.5, "PBEsol": 0.43, "rev-vdW-DF2": 0.41, "RPBE": 0.45}, {"member": "W(110)", "r²SCAN+rVV10": 0.19, "PBEsol": 0.15, "rev-vdW-DF2": 0.14, "RPBE": 0.16}, {"member": "Zn(0001)", "note": "Its own record lists doubts.", "r²SCAN+rVV10": -0.56, "PBEsol": -0.55, "rev-vdW-DF2": -0.57, "RPBE": -0.56}], "agreement": {"margin": 0.04, "PBEsol against r²SCAN+rVV10": {"on_each_member's_sign": {"agree": 30, "disagree": 0}, "on_each_pair's_order": {"agree": 400, "disagree": 3, "too_close_to_tell": 32}, "mean_difference": -0.00733, "mean_absolute_difference_as_percent_of_the_mean_size": 6.1, "mean_absolute_difference_in_changes_between_members_as_percent_of_their_mean_size": 11.2}, "rev-vdW-DF2 against r²SCAN+rVV10": {"on_each_member's_sign": {"agree": 30, "disagree": 0}, "on_each_pair's_order": {"agree": 403, "disagree": 1, "too_close_to_tell": 31}, "mean_difference": -0.00833, "mean_absolute_difference_as_percent_of_the_mean_size": 6.7, "mean_absolute_difference_in_changes_between_members_as_percent_of_their_mean_size": 11.2}, "RPBE against r²SCAN+rVV10": {"on_each_member's_sign": {"agree": 29, "disagree": 0, "too_close_to_tell": 1}, "on_each_pair's_order": {"agree": 388, "disagree": 4, "too_close_to_tell": 43}, "mean_difference": -0.007, "mean_absolute_difference_as_percent_of_the_mean_size": 10.4, "mean_absolute_difference_in_changes_between_members_as_percent_of_their_mean_size": 15.5}, "r²SCAN+rVV10 in VASP against r²SCAN+rVV10": {"on_each_member's_sign": {"agree": 3, "disagree": 0}, "on_each_pair's_order": {"agree": 3, "disagree": 0}, "mean_difference": 0.00667, "mean_absolute_difference_as_percent_of_the_mean_size": 1.0, "mean_absolute_difference_in_changes_between_members_as_percent_of_their_mean_size": 0.9}}}]}